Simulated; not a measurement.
{"material": "Pm-3m SrTiO₃(100) on Cm InGa₃N₄(010) [wurtzite (11-20)]", "family": "junctions of semiconductors and insulators", "design": {"substrate": "InGa3N4", "film": "SrTiO3", "fit": 1}, "method": "One abrupt interface between two stoichiometric slabs in vacuum, at 0 K, with the film strained to the substrate. Indices are on the axes of each space group's standard setting. Each crystal was relaxed beforehand in r²SCAN+rVV10 in VASP. The learned potential PET-MAD ranked its faces and endings, and with D3 chose the arrangement, and but for magnetic metals and some other magnets set the film's thinning and inner displacements and each slab's far face, which DFT holds as they are. r²SCAN+rVV10 in our DFT code (PAW, 480 eV, dipole correction) relaxed up to 6 Å on each side of the interface, and the same atoms of each slab alone, for up to three pairs of endings. The values are those of the pair with the highest work of separation less the cost of its two cuts, which is the potential's less what the bare slabs gain in DFT. Band edges are those of the unstrained bulk crystals in HSE06, plus any spin–orbit shift from r²SCAN in VASP, lined up by the atoms' potentials in each slab's middle, and followed to the interface along any field there.", "check_against_measurements": {"summary": "The valence offsets were compared with published measurements on 103 pairs, whatever face was measured, and the conduction offsets on 40, many of them derived from measured gaps. They were 0.91 and 0.93 eV off (root mean square). Half of the valence offsets were within 0.38 eV, but 19 missed by over 1 eV, and the worst by 3.9 eV. Sorted afterwards, those with a face that is said to be made neutral by a partly filled plane, or with a warning of a field, did no better than predicting no change, and those with a gap of over 6 eV were about 1.2 eV off. The work and the dipole are unchecked. About a fifth of the library was added after this comparison: most of its magnets, ordered alloys and semimetals, every crystal of over 24 atoms, and those with Pr, Nd or a noble gas.", "properties": {"valence offset": {"bar": "missed, with a mean error in a change of 0.92 eV, against a bar of 0.35 and 1.76 for predicting no change", "least_change_taken_as_resolved": "0.95 eV"}, "conduction offset": {"bar": "missed, with a mean error in a change of 0.70 eV, against a bar of 0.35 and 1.42 for predicting no change", "least_change_taken_as_resolved": "0.95 eV"}}}, "known_limit": "Our DFT code often warns that a k-mesh, which is shifted off Γ, lacks the crystal's symmetry. For 107 bulk crystals with that warning, the HSE06 gaps were within 0.1 eV of VASP's. Its effect on the slabs is untested.", "warnings": ["InGa₃N₄ is a small ordered cell, which stands for a crystal whose mixed atoms are usually disordered. Its gap and band edges may differ from a random one's by a few tenths of an eV.", "Nothing tests how far the two crystals would react in time, or whether this interface could be grown. Other faces, endings or oxygen contents can give very different values."], "substrate": {"formula": "InGa3N4", "space_group": "Cm", "lattice_lengths_A": [12.058, 3.263, 5.677], "face": "(010)", "cells_in_the_ending": 1, "outer_planes_before_relaxing": "InGa₃N₄, InGa₃N₄ at 1.6 Å", "on_the_relaxed_bare_face": "each element's outermost atom lies at a depth of 0.0 Å for N, 0.1 Å for In and 0.4 Å for Ga", "hse06_gap_eV": 2.19, "r2scan_rvv10_gap_without_spin_orbit_coupling_eV": 1.36, "spin_orbit_coupling_included": true, "bare_ionisation_energy_eV": 6.17, "bare_electron_affinity_eV": 3.99}, "film": {"formula": "SrTiO3", "space_group": "Pm-3m", "lattice_lengths_A": [3.902, 3.902, 3.902], "face": "(100)", "cells_in_the_ending": 1, "outer_planes_before_relaxing": "TiO₂, SrO at 2.0 Å", "on_the_relaxed_bare_face": "each element's outermost atom lies at a depth of 0.0 Å for O, 0.1 Å for Ti and 1.8 Å for Sr", "note": "The lattice lengths are the unstrained crystal's, and the bare levels the strained film's.", "hse06_gap_eV": 3.34, "r2scan_rvv10_gap_without_spin_orbit_coupling_eV": 2.27, "spin_orbit_coupling_included": true, "bare_ionisation_energy_eV": 7.1, "bare_electron_affinity_eV": 3.76}, "fit": "4 cells of SrTiO₃(100) on 1 of InGa₃N₄(010), with [011] along [001], in 60.5 Å² and 212 atoms; the film is strained by +2.9% and −3.4% in the plane and +0.4% along its normal", "values": {"valence_offset_eV": -1.15, "conduction_offset_eV": -0.0, "work_of_separation_J_per_m2": 2.37, "shortest_distance_across_A": 1.95, "interface_dipole_eV": -0.23, "alignment": "between types I and II, as the two conduction edges are nearly level"}, "standard_errors": {}, "definitions": {"valence_offset_eV": "The film's valence edge less the substrate's.", "conduction_offset_eV": "The film's conduction edge less the substrate's.", "work_of_separation_J_per_m2": "The energy to part the interface into two relaxed slabs, with the film still strained.", "shortest_distance_across_A": "The shortest distance between an atom of the substrate and one of the film.", "interface_dipole_eV": "How far joining raises the film's levels against the substrate's, from where a common vacuum level puts them."}, "search": ["the learned potential PET-MAD, with D3's dispersion, relaxed 32 placings of 2 pairs of endings, and has a work of separation of 2.30 J/m² for this one", "InGa₃N₄ ends, before relaxing and in one cell of its face, in InGa₃N₄, InGa₃N₄ at 1.6 Å", "SrTiO₃ ends, before relaxing and in one cell of its face, in TiO₂, SrO at 2.0 Å", "InGa₃N₄'s indices are on its ordered cell's axes, and its (010) is the (11-20) face of its parent wurtzite"], "other_endings": ["in the same DFT with SrTiO₃ ending in SrO, TiO₂ at 2.0 Å, which ranks 0.42 J/m² behind: valence offset −1.84 eV, conduction offset −0.70 eV, dipole −3.46 eV and work of separation 1.95 J/m², with a bare ionisation energy of 4.56 eV for SrTiO₃ and O–Ga nearest across (its joined cell's furthest atom, of Sr, moved 0.28 Å)"], "bonding": "shortest distance across 1.95 Å (Ti–N, the film's atom first); contacts within 1.17 times their covalent radii and 0.7 Å of both atoms' shortest: Ti–N 6.6 per nm² at 1.95–2.07 Å, O–Ga 5.0 per nm² at 2.04–2.07 Å, O–In 3.3 per nm² at 2.19–2.38 Å", "structure": {"cell_A": [[5.677, 0.0, 0.0], [0.051, 10.665, 0.0], [0.0, 0.0, 53.76]], "symbols": "In Ga Ga Ga N N N N In Ga Ga Ga N N N N In Ga Ga Ga N N N N In Ga Ga Ga N N N N In Ga Ga Ga N N N N In Ga Ga Ga N N N N In Ga Ga Ga N N N N In Ga Ga Ga N N N N In Ga Ga Ga N N N N In Ga Ga Ga N N N N In Ga Ga Ga N N N N In Ga Ga Ga N N N N In Ga Ga Ga N N N N In Ga Ga Ga N N N N Sr O Ti O O Sr O Ti O O Sr O Ti O O Sr O Ti O O Sr O Ti O O Sr O Ti O O Sr O Ti O O Sr O Ti O O Sr O Ti O O Sr O Ti O O Sr O Ti O O Sr O Ti O O Sr O Ti O O Sr O Ti O O Sr O Ti O O Sr O Ti O O Sr O Ti O O Sr O Ti O O Sr O Ti O O Sr O Ti O O", "substrate_atoms": 112, "positions_from_the_learned_potential_A": [[2.76, 5.26, 6.66], [1.18, 2.55, 6.96], [2.64, 10.59, 6.93], [1.16, 7.87, 7.01], [2.9, 3.23, 6.72], [0.99, 0.77, 6.51], [2.8, 8.75, 6.85], [0.87, 6.09, 6.66], [5.63, 0.02, 8.18], [3.83, 8.04, 8.32], [5.7, 5.36, 8.25], [3.82, 2.66, 8.3], [5.69, 8.57, 8.38], [3.92, 6.1, 8.21], [0.02, 3.35, 8.31], [3.65, 0.7, 8.32], [2.88, 5.35, 9.91], [0.97, 2.7, 9.98], [2.79, 0.01, 9.96], [0.98, 7.96, 9.99], [2.87, 3.22, 9.95], [1.02, 0.77, 9.89], [2.85, 8.67, 9.97], [0.86, 6.0, 9.93], [0.0, 0.0, 11.57], [3.82, 8.04, 11.57], [5.67, 5.35, 11.57], [3.78, 2.62, 11.57], [0.04, 8.54, 11.57], [3.91, 6.12, 11.57], [5.66, 3.35, 11.57], [3.67, 0.67, 11.57], [2.87, 5.33, 13.2], [0.95, 2.71, 13.2], [2.81, 0.02, 13.2], [0.97, 7.96, 13.2], [2.86, 3.21, 13.2], [1.05, 0.78, 13.2], [2.85, 8.68, 13.2], [0.86, 6.0, 13.2], [0.0, 0.0, 14.83], [3.82, 8.04, 14.83], [5.67, 5.35, 14.83], [3.78, 2.62, 14.83], [0.04, 8.54, 14.83], [3.91, 6.12, 14.83], [5.66, 3.35, 14.83], [3.67, 0.67, 14.83], [2.87, 5.33, 16.46], [0.95, 2.71, 16.46], [2.81, 0.02, 16.46], [0.97, 7.96, 16.46], [2.86, 3.21, 16.46], [1.05, 0.78, 16.46], [2.85, 8.68, 16.46], [0.86, 6.0, 16.46], [0.0, 0.0, 18.1], [3.82, 8.04, 18.1], [5.67, 5.35, 18.1], [3.78, 2.62, 18.1], [0.04, 8.54, 18.1], [3.91, 6.12, 18.1], [5.66, 3.35, 18.1], [3.67, 0.67, 18.1], [2.87, 5.33, 19.73], [0.95, 2.71, 19.73], [2.81, 0.02, 19.73], [0.97, 7.96, 19.73], [2.86, 3.21, 19.73], [1.05, 0.78, 19.73], [2.85, 8.68, 19.73], [0.86, 6.0, 19.73], [0.0, 0.0, 21.36], [3.82, 8.04, 21.36], [5.67, 5.35, 21.36], [3.78, 2.62, 21.36], [0.04, 8.54, 21.36], [3.91, 6.12, 21.36], [5.66, 3.35, 21.36], [3.67, 0.67, 21.36], [2.87, 5.33, 22.99], [0.95, 2.71, 22.99], [2.81, 0.02, 22.99], [0.97, 7.96, 22.99], [2.86, 3.21, 22.99], [1.05, 0.78, 22.99], [2.85, 8.68, 22.99], [0.86, 6.0, 22.99], [0.02, 0.01, 24.66], [3.82, 8.05, 24.6], [5.69, 5.36, 24.62], [3.78, 2.63, 24.6], [5.72, 8.55, 24.6], [3.92, 6.12, 24.63], [5.65, 3.35, 24.59], [3.68, 0.67, 24.6], [2.9, 5.34, 26.28], [0.94, 2.71, 26.2], [2.84, 0.01, 26.22], [0.96, 7.99, 26.23], [2.81, 3.24, 26.21], [1.08, 0.79, 26.32], [2.83, 8.68, 26.24], [0.92, 6.04, 26.23], [0.12, 0.14, 28.06], [3.81, 8.02, 27.8], [0.11, 5.31, 27.81], [3.76, 2.61, 27.76], [5.66, 8.63, 27.77], [4.04, 6.1, 27.86], [5.57, 3.38, 27.7], [3.77, 0.7, 27.73], [3.42, 3.22, 47.05], [0.56, 3.22, 47.25], [0.58, 3.22, 45.35], [4.81, 1.88, 45.3], [4.82, 4.55, 45.3], [3.41, 3.22, 43.3], [0.56, 3.22, 43.34], [0.56, 3.22, 41.4], [4.81, 1.89, 41.4], [4.83, 4.55, 41.4], [3.4, 3.22, 39.44], [0.56, 3.22, 39.44], [0.56, 3.22, 37.48], [4.81, 1.89, 37.48], [4.83, 4.55, 37.48], [3.4, 3.22, 35.52], [0.56, 3.22, 35.52], [0.57, 3.19, 33.58], [4.84, 1.89, 33.52], [4.82, 4.55, 33.49], [3.42, 3.17, 31.71], [0.81, 3.26, 31.56], [0.65, 3.15, 29.61], [5.24, 1.69, 29.77], [4.55, 4.43, 29.94], [3.45, 8.56, 47.05], [0.58, 8.55, 47.25], [0.61, 8.56, 45.35], [4.84, 7.22, 45.3], [4.85, 9.88, 45.3], [3.43, 8.55, 43.3], [0.59, 8.55, 43.34], [0.59, 8.55, 41.4], [4.84, 7.22, 41.4], [4.85, 9.89, 41.4], [3.43, 8.55, 39.44], [0.59, 8.55, 39.44], [0.59, 8.55, 37.48], [4.84, 7.22, 37.48], [4.85, 9.89, 37.48], [3.43, 8.55, 35.52], [0.59, 8.55, 35.52], [0.6, 8.52, 33.55], [4.84, 7.22, 33.49], [4.86, 9.89, 33.49], [3.44, 8.49, 31.64], [0.87, 8.57, 31.64], [0.63, 8.38, 29.64], [5.08, 7.11, 30.03], [4.65, 9.8, 29.94], [0.59, 5.89, 47.05], [3.41, 5.88, 47.25], [3.43, 5.89, 45.35], [1.99, 4.55, 45.3], [2.0, 7.22, 45.3], [0.58, 5.89, 43.3], [3.41, 5.88, 43.34], [3.41, 5.89, 41.4], [1.99, 4.55, 41.4], [2.0, 7.22, 41.4], [0.58, 5.89, 39.44], [3.41, 5.89, 39.44], [3.41, 5.89, 37.48], [1.99, 4.55, 37.48], [2.0, 7.22, 37.48], [0.58, 5.89, 35.52], [3.41, 5.89, 35.52], [3.36, 5.87, 33.57], [2.0, 4.54, 33.65], [1.99, 7.21, 33.69], [0.54, 5.79, 31.7], [3.1, 5.95, 31.6], [3.35, 5.78, 29.66], [1.53, 5.05, 29.25], [2.42, 7.7, 29.3], [0.57, 0.56, 47.05], [3.38, 0.55, 47.25], [3.41, 0.56, 45.35], [2.01, 9.88, 45.3], [1.97, 1.88, 45.3], [0.56, 0.56, 43.3], [3.39, 0.55, 43.34], [3.39, 0.55, 41.4], [2.01, 9.89, 41.4], [1.98, 1.89, 41.4], [0.55, 0.55, 39.44], [3.39, 0.55, 39.44], [3.39, 0.55, 37.48], [2.01, 9.89, 37.48], [1.98, 1.89, 37.48], [0.55, 0.55, 35.52], [3.39, 0.55, 35.52], [3.35, 0.52, 33.57], [2.04, 9.89, 33.64], [1.96, 1.89, 33.66], [0.53, 0.48, 31.7], [3.19, 0.68, 31.61], [3.31, 0.45, 29.65], [1.72, 10.28, 29.53], [2.43, 2.42, 29.32]], "relaxed_positions_A": [[2.76, 5.26, 6.66], [1.18, 2.55, 6.96], [2.64, 10.59, 6.93], [1.16, 7.87, 7.01], [2.9, 3.23, 6.72], [0.99, 0.77, 6.51], [2.8, 8.75, 6.85], [0.87, 6.09, 6.66], [5.63, 0.02, 8.18], [3.83, 8.04, 8.32], [5.7, 5.36, 8.25], [3.82, 2.66, 8.3], [5.69, 8.57, 8.38], [3.92, 6.1, 8.21], [0.02, 3.35, 8.31], [3.65, 0.7, 8.32], [2.88, 5.35, 9.91], [0.97, 2.7, 9.98], [2.79, 0.01, 9.96], [0.98, 7.96, 9.99], [2.87, 3.22, 9.95], [1.02, 0.77, 9.89], [2.85, 8.67, 9.97], [0.86, 6.0, 9.93], [0.0, 0.0, 11.57], [3.82, 8.04, 11.57], [5.67, 5.35, 11.57], [3.78, 2.62, 11.57], [0.04, 8.54, 11.57], [3.91, 6.12, 11.57], [5.66, 3.35, 11.57], [3.67, 0.67, 11.57], [2.87, 5.33, 13.2], [0.95, 2.71, 13.2], [2.81, 0.02, 13.2], [0.97, 7.96, 13.2], [2.86, 3.21, 13.2], [1.05, 0.78, 13.2], [2.85, 8.68, 13.2], [0.86, 6.0, 13.2], [0.0, 0.0, 14.83], [3.82, 8.04, 14.83], [5.67, 5.35, 14.83], [3.78, 2.62, 14.83], [0.04, 8.54, 14.83], [3.91, 6.12, 14.83], [5.66, 3.35, 14.83], [3.67, 0.67, 14.83], [2.87, 5.33, 16.46], [0.95, 2.71, 16.46], [2.81, 0.02, 16.46], [0.97, 7.96, 16.46], [2.86, 3.21, 16.46], [1.05, 0.78, 16.46], [2.85, 8.68, 16.46], [0.86, 6.0, 16.46], [0.0, 0.0, 18.1], [3.82, 8.04, 18.1], [5.67, 5.35, 18.1], [3.78, 2.62, 18.1], [0.04, 8.54, 18.1], [3.91, 6.12, 18.1], [5.66, 3.35, 18.1], [3.67, 0.67, 18.1], [2.87, 5.33, 19.73], [0.95, 2.71, 19.73], [2.81, 0.02, 19.73], [0.97, 7.96, 19.73], [2.86, 3.21, 19.73], [1.05, 0.78, 19.73], [2.85, 8.68, 19.73], [0.86, 6.0, 19.73], [0.0, 0.0, 21.36], [3.82, 8.04, 21.36], [5.67, 5.35, 21.36], [3.78, 2.62, 21.36], [0.04, 8.54, 21.36], [3.91, 6.12, 21.36], [5.66, 3.35, 21.36], [3.67, 0.67, 21.36], [2.87, 5.33, 22.99], [0.95, 2.71, 22.99], [2.81, 0.02, 22.99], [0.97, 7.96, 22.99], [2.86, 3.21, 22.99], [1.05, 0.78, 22.99], [2.85, 8.68, 22.99], [0.86, 6.0, 22.99], [0.02, 0.01, 24.67], [3.82, 8.04, 24.61], [5.69, 5.36, 24.62], [3.78, 2.63, 24.6], [5.72, 8.55, 24.6], [3.93, 6.12, 24.63], [5.65, 3.35, 24.59], [3.68, 0.67, 24.6], [2.9, 5.34, 26.29], [0.94, 2.71, 26.2], [2.84, 0.01, 26.23], [0.96, 7.99, 26.24], [2.81, 3.23, 26.21], [1.09, 0.79, 26.31], [2.83, 8.68, 26.24], [0.92, 6.04, 26.23], [0.14, 0.14, 28.06], [3.8, 8.02, 27.81], [0.11, 5.31, 27.82], [3.75, 2.61, 27.77], [5.66, 8.63, 27.77], [4.05, 6.11, 27.86], [5.57, 3.37, 27.7], [3.77, 0.69, 27.74], [3.42, 3.22, 47.06], [0.55, 3.21, 47.27], [0.58, 3.22, 45.36], [4.81, 1.88, 45.32], [4.82, 4.54, 45.31], [3.41, 3.22, 43.31], [0.56, 3.21, 43.35], [0.56, 3.21, 41.41], [4.81, 1.88, 41.41], [4.82, 4.55, 41.41], [3.4, 3.21, 39.45], [0.56, 3.21, 39.45], [0.56, 3.21, 37.49], [4.81, 1.88, 37.49], [4.82, 4.55, 37.49], [3.4, 3.21, 35.53], [0.56, 3.21, 35.53], [0.58, 3.17, 33.59], [4.83, 1.89, 33.53], [4.82, 4.55, 33.5], [3.41, 3.17, 31.71], [0.81, 3.25, 31.57], [0.64, 3.15, 29.61], [5.23, 1.68, 29.79], [4.54, 4.41, 29.94], [3.44, 8.55, 47.06], [0.58, 8.54, 47.27], [0.6, 8.55, 45.36], [4.84, 7.21, 45.32], [4.85, 9.88, 45.31], [3.43, 8.55, 43.31], [0.58, 8.55, 43.35], [0.59, 8.55, 41.41], [4.84, 7.21, 41.41], [4.85, 9.88, 41.41], [3.42, 8.55, 39.45], [0.59, 8.55, 39.45], [0.59, 8.55, 37.49], [4.84, 7.21, 37.49], [4.85, 9.88, 37.49], [3.42, 8.55, 35.53], [0.59, 8.55, 35.53], [0.6, 8.5, 33.55], [4.83, 7.22, 33.5], [4.85, 9.89, 33.5], [3.43, 8.48, 31.65], [0.86, 8.56, 31.64], [0.61, 8.38, 29.64], [5.07, 7.1, 30.03], [4.63, 9.78, 29.94], [0.59, 5.88, 47.06], [3.4, 5.88, 47.27], [3.43, 5.88, 45.36], [1.98, 4.54, 45.32], [2.0, 7.21, 45.31], [0.58, 5.88, 43.31], [3.41, 5.88, 43.35], [3.41, 5.88, 41.41], [1.99, 4.55, 41.41], [2.0, 7.21, 41.41], [0.57, 5.88, 39.45], [3.41, 5.88, 39.45], [3.41, 5.88, 37.49], [1.99, 4.55, 37.49], [2.0, 7.21, 37.49], [0.57, 5.88, 35.53], [3.41, 5.88, 35.53], [3.37, 5.85, 33.58], [2.0, 4.54, 33.66], [1.99, 7.21, 33.7], [0.54, 5.79, 31.7], [3.1, 5.93, 31.61], [3.36, 5.77, 29.66], [1.53, 5.05, 29.26], [2.4, 7.7, 29.31], [0.57, 0.55, 47.06], [3.38, 0.55, 47.27], [3.4, 0.55, 45.36], [2.01, 9.88, 45.32], [1.97, 1.88, 45.31], [0.55, 0.55, 43.31], [3.38, 0.55, 43.35], [3.38, 0.55, 41.41], [2.01, 9.88, 41.41], [1.97, 1.88, 41.41], [0.55, 0.55, 39.45], [3.38, 0.55, 39.45], [3.38, 0.55, 37.49], [2.01, 9.88, 37.49], [1.97, 1.88, 37.49], [0.55, 0.55, 35.53], [3.38, 0.55, 35.53], [3.35, 0.5, 33.58], [2.04, 9.88, 33.65], [1.96, 1.88, 33.67], [0.53, 0.48, 31.71], [3.19, 0.67, 31.62], [3.32, 0.44, 29.66], [1.72, 10.29, 29.55], [2.41, 2.42, 29.32]], "largest_force_eV_per_A": 0.015}, "run_times": ["structure search with the learned potential PET-MAD and D3 (212 atoms): 1,179 s on 16 vCPUs (AMD EPYC).", "r²SCAN+rVV10 potentials and edges of a bulk crystal in our DFT code, 2 runs (5 to 8 atoms): 4 to 13 s each on 16 vCPUs (AMD EPYC).", "HSE06 band edges of a bulk crystal in our DFT code, 2 runs (5 to 8 atoms): 5 to 9 s each on 16 vCPUs (Intel Xeon).", "r²SCAN+rVV10 relaxation of a slab in our DFT code, 5 runs (100 to 212 atoms): 126 to 850 s each on 16 vCPUs (AMD EPYC, Intel Xeon).", "r²SCAN+rVV10 single point of a slab in our DFT code, 5 runs (100 to 212 atoms): 29 to 221 s each on 16 vCPUs (AMD EPYC, Intel Xeon)."]}